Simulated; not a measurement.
{"material": "Fd-3m Bi₂Sn₂O₇(110) on F-43m ScPtSb(110)", "family": "junctions of semiconductors and insulators", "design": {"substrate": "ScPtSb", "film": "Bi2Sn2O7", "fit": 1}, "method": "One abrupt interface between two stoichiometric slabs in vacuum, at 0 K, with the film strained to the substrate. Indices are on the axes of each space group's standard setting. Each crystal was relaxed beforehand in r²SCAN+rVV10 in VASP. The learned potential PET-MAD ranked its faces and endings, and with D3 chose the arrangement, and but for magnetic metals and some other magnets set the film's thinning and inner displacements and each slab's far face, which DFT holds as they are. r²SCAN+rVV10 in our DFT code (PAW, 480 eV, dipole correction) relaxed up to 6 Å on each side of the interface, and the same atoms of each slab alone, for up to three pairs of endings. The values are those of the pair with the highest work of separation less the cost of its two cuts, which is the potential's less what the bare slabs gain in DFT. Band edges are those of the unstrained bulk crystals in HSE06, plus any spin–orbit shift, lined up by the atoms' potentials in each slab's middle, and followed to the interface along any field there. The spin–orbit shifts of Bi₂Sn₂O₇ are HSE06's own, on that build. They're how far the whole zone's edges move, against the mean potential, when the coupling is turned on. The spin–orbit shifts of ScPtSb are from r²SCAN in VASP.", "check_against_measurements": {"summary": "The valence offsets were compared with published measurements on 103 pairs, whatever face was measured, and the conduction offsets on 40, many of them derived from measured gaps. They were 0.91 and 0.93 eV off (root mean square). Half of the valence offsets were within 0.38 eV, but 19 missed by over 1 eV, and the worst by 3.9 eV. Sorted afterwards, those with a face that is said to be made neutral by a partly filled plane, or with a warning of a field, did no better than predicting no change, and those with a gap of over 6 eV were about 1.2 eV off. The work and the dipole are unchecked. About a fifth of the library was added after this comparison: most of its magnets, ordered alloys and semimetals, every crystal of over 24 atoms, and those with Pr, Nd or a noble gas.", "properties": {"valence offset": {"bar": "missed, with a mean error in a change of 0.92 eV, against a bar of 0.35 and 1.76 for predicting no change", "least_change_taken_as_resolved": "0.95 eV"}, "conduction offset": {"bar": "missed, with a mean error in a change of 0.70 eV, against a bar of 0.35 and 1.42 for predicting no change", "least_change_taken_as_resolved": "0.95 eV"}}}, "known_limit": "Our DFT code often warns that a k-mesh, which is shifted off Γ, lacks the crystal's symmetry. For 107 bulk crystals with that warning, the HSE06 gaps were within 0.1 eV of VASP's. Its effect on the slabs is untested.", "warnings": ["Nothing tests how far the two crystals would react in time, or whether this interface could be grown. Other faces, endings or oxygen contents can give very different values."], "caution": "Some of these results are doubtful; see the notes after them.", "substrate": {"formula": "ScPtSb", "space_group": "F-43m", "lattice_lengths_A": [6.338, 6.338, 6.338], "face": "(110)", "cells_in_the_ending": 1, "outer_planes_before_relaxing": "ScPtSb, ScPtSb at 2.2 Å", "on_the_relaxed_bare_face": "each element's outermost atom lies at a depth of 0.0 Å for Sb, 0.3 Å for Sc and 0.4 Å for Pt", "hse06_gap_eV": 0.78, "r2scan_rvv10_gap_without_spin_orbit_coupling_eV": 0.75, "spin_orbit_coupling_included": true, "bare_ionisation_energy_eV": 4.0, "bare_electron_affinity_eV": 3.23}, "film": {"formula": "Bi2Sn2O7", "space_group": "Fd-3m", "lattice_lengths_A": [10.61, 10.61, 10.61], "face": "(110)", "cells_in_the_ending": 1, "outer_planes_before_relaxing": "O₂, BiSn at 0.3 Å, O₂ at 0.7 Å, Bi₂Sn₂O₆ at 2.2 Å (the cut goes through a plane of O₄, and leaves it partly filled, with O₂)", "on_the_relaxed_bare_face": "each element's outermost atom lies at a depth of 0.0 Å for O, 0.4 Å for Bi and 0.6 Å for Sn", "note": "The lattice lengths are the unstrained crystal's, and the bare levels the strained film's.", "hse06_gap_eV": 3.37, "r2scan_rvv10_gap_without_spin_orbit_coupling_eV": 3.09, "spin_orbit_coupling_included": true, "bare_ionisation_energy_eV": 7.16, "bare_electron_affinity_eV": 3.79}, "fit": "1 cell of Bi₂Sn₂O₇(110) on 3 of ScPtSb(110), with [1-10] along [1-1-2], in 85.2 Å² and 200 atoms; the film is strained by +3.5% and +3.5% in the plane and −1.5% along its normal", "values": {"valence_offset_eV": -3.23, "conduction_offset_eV": -0.64, "work_of_separation_J_per_m2": 1.41, "shortest_distance_across_A": 1.89, "interface_dipole_eV": -0.08, "alignment": "staggered (type II), with the lower conduction edge in Bi₂Sn₂O₇ and the higher valence edge in ScPtSb"}, "standard_errors": {}, "definitions": {"valence_offset_eV": "The film's valence edge less the substrate's.", "conduction_offset_eV": "The film's conduction edge less the substrate's.", "work_of_separation_J_per_m2": "The energy to part the interface into two relaxed slabs, with the film still strained.", "shortest_distance_across_A": "The shortest distance between an atom of the substrate and one of the film.", "interface_dipole_eV": "How far joining raises the film's levels against the substrate's, from where a common vacuum level puts them."}, "search": ["the learned potential PET-MAD, with D3's dispersion, relaxed 32 placings, and has a work of separation of 1.54 J/m² for this one", "ScPtSb ends, before relaxing and in one cell of its face, in ScPtSb, ScPtSb at 2.2 Å", "Bi₂Sn₂O₇ ends, before relaxing and in one cell of its face, in O₂, BiSn at 0.3 Å, O₂ at 0.7 Å, Bi₂Sn₂O₆ at 2.2 Å (the cut goes through a plane of O₄, and leaves it partly filled, with O₂)"], "other_endings": [], "bonding": "shortest distance across 1.89 Å (O–Sc, the film's atom first); contacts within 1.17 times their covalent radii and 0.7 Å of both atoms' shortest: O–Sc 3.5 per nm² at 1.89–1.94 Å, Bi–Pt 1.2 per nm² at 2.71 Å, Sn–Sb 1.2 per nm² at 2.73 Å, Bi–Sb 1.2 per nm² at 3.07 Å", "structure": {"cell_A": [[4.482, 6.338, 0.0], [-8.964, 6.338, 0.0], [0.0, 0.0, 56.0]], "symbols": "Sc Pt Sb Sc Pt Sb Sc Pt Sb Sc Pt Sb Sc Pt Sb Sc Pt Sb Sc Pt Sb Sc Pt Sb Sc Pt Sb Sc Pt Sb Sc Pt Sb Sc Pt Sb Sc Pt Sb Sc Pt Sb Sc Pt Sb Sc Pt Sb Sc Pt Sb Sc Pt Sb Sc Pt Sb Sc Pt Sb Sc Pt Sb Sc Pt Sb Sc Pt Sb Sc Pt Sb Sc Pt Sb Sc Pt Sb Sc Pt Sb Sc Pt Sb Sc Pt Sb Sc Pt Sb O O Bi Sn O O Bi Bi Sn Sn O O O O O O O O O O Bi Bi Sn Sn O O O O Bi Bi Sn Sn O O O O O O O O O O Bi Bi Sn Sn O O O O Bi Bi Sn Sn O O O O O O O O O O Bi Bi Sn Sn O O O O Bi Bi Sn Sn O O O O O O O O O O Bi Bi Sn Sn O O O O Bi Bi Sn Sn O O O O O O O O Bi Sn O O", "substrate_atoms": 90, "positions_from_the_learned_potential_A": [[-2.24, 9.42, 7.6], [-4.48, 7.84, 7.68], [-2.24, 6.24, 7.32], [-4.48, 6.32, 9.73], [-2.24, 11.08, 9.75], [-4.48, 9.52, 9.75], [-2.24, 9.51, 11.98], [-4.48, 7.92, 11.98], [-2.24, 6.34, 11.98], [-4.48, 6.34, 14.22], [-2.24, 11.09, 14.22], [-4.48, 9.51, 14.22], [-2.24, 9.51, 16.46], [-4.48, 7.92, 16.46], [-2.24, 6.34, 16.46], [-4.48, 6.34, 18.7], [-2.24, 11.09, 18.7], [-4.48, 9.51, 18.7], [-2.24, 9.51, 20.95], [-4.48, 7.92, 20.95], [-2.24, 6.34, 20.95], [-4.48, 6.32, 23.16], [-2.24, 11.09, 23.16], [-4.49, 9.52, 23.16], [-2.19, 9.48, 25.37], [-4.47, 7.9, 25.35], [-2.2, 6.34, 25.43], [-4.42, 6.14, 27.47], [-2.25, 11.09, 27.43], [-4.46, 9.59, 27.41], [-6.72, 9.42, 7.6], [0.0, 1.5, 7.68], [-6.72, 6.24, 7.32], [-4.48, 12.66, 9.73], [2.24, 4.74, 9.75], [0.0, 3.18, 9.75], [2.24, 3.17, 11.98], [0.0, 1.58, 11.98], [-6.72, 6.34, 11.98], [0.0, 0.0, 14.22], [2.24, 4.75, 14.22], [-0.0, 3.17, 14.22], [2.24, 3.17, 16.46], [-0.0, 1.58, 16.46], [-6.72, 6.34, 16.46], [0.0, 0.0, 18.7], [2.24, 4.75, 18.7], [-0.0, 3.17, 18.7], [2.24, 3.17, 20.95], [-0.0, 1.58, 20.95], [-6.72, 6.34, 20.95], [4.47, 6.33, 23.18], [2.22, 4.77, 23.18], [-0.01, 3.16, 23.17], [2.17, 3.13, 25.36], [-0.05, 1.59, 25.41], [-6.77, 6.4, 25.37], [4.25, 6.35, 27.9], [2.17, 4.57, 27.43], [-0.01, 3.04, 27.84], [-2.24, 3.08, 7.6], [0.0, 7.84, 7.68], [2.24, 6.24, 7.32], [0.0, 6.32, 9.73], [-2.24, 4.74, 9.75], [-4.48, 3.18, 9.75], [-2.24, 3.17, 11.98], [-0.0, 7.92, 11.98], [2.24, 6.34, 11.98], [-0.0, 6.34, 14.22], [-2.24, 4.75, 14.22], [0.0, 9.51, 14.22], [-2.24, 3.17, 16.46], [-0.0, 7.92, 16.46], [2.24, 6.34, 16.46], [-0.0, 6.34, 18.7], [-2.24, 4.75, 18.7], [0.0, 9.51, 18.7], [-2.24, 3.17, 20.95], [-0.0, 7.92, 20.95], [2.24, 6.34, 20.95], [0.0, 6.35, 23.21], [-2.24, 4.75, 23.18], [0.01, 9.49, 23.2], [-2.24, 3.13, 25.42], [0.0, 7.89, 25.53], [2.23, 6.35, 25.45], [0.02, 6.18, 27.97], [-2.22, 4.57, 27.45], [-0.04, 9.47, 27.81], [-3.84, 6.8, 48.68], [-2.48, 9.51, 48.33], [-6.99, 5.31, 48.13], [-4.29, 8.67, 48.04], [-4.7, 10.72, 47.91], [-6.25, 8.15, 47.8], [-0.45, 8.36, 46.11], [-3.35, 5.8, 46.91], [3.55, 5.16, 46.22], [-7.45, 8.46, 46.23], [-5.5, 5.11, 46.56], [-1.04, 6.31, 46.11], [1.8, 4.16, 46.19], [-8.26, 6.5, 46.59], [-3.7, 7.84, 46.27], [-2.82, 2.14, 46.38], [-4.48, 10.45, 44.78], [2.87, 6.36, 44.76], [-0.04, 2.62, 45.02], [-6.26, 7.86, 44.7], [-0.14, 5.08, 44.51], [-6.13, 5.22, 44.3], [-4.17, 8.41, 44.4], [-1.99, 2.07, 44.54], [-4.14, 6.32, 44.05], [-2.11, 4.1, 44.09], [0.45, 8.0, 44.12], [-2.2, 8.92, 44.12], [-7.28, 8.37, 42.57], [3.6, 5.43, 42.88], [-3.1, 5.24, 42.63], [-0.89, 8.38, 42.6], [1.51, 4.44, 42.54], [-7.55, 6.05, 42.52], [-4.87, 4.11, 42.73], [-1.32, 6.34, 42.76], [-1.37, 1.5, 42.61], [-4.96, 8.8, 42.61], [-2.31, 4.14, 41.08], [-3.88, 6.35, 41.07], [-2.24, 8.94, 41.14], [0.46, 7.96, 41.1], [-6.79, 5.11, 40.63], [0.58, 5.13, 40.62], [-1.98, 2.1, 40.78], [-4.2, 8.4, 40.76], [2.61, 6.34, 40.38], [-4.34, 10.46, 40.36], [-6.24, 7.97, 40.44], [0.02, 2.6, 40.42], [-0.55, 8.37, 38.87], [-3.12, 5.43, 39.18], [3.62, 5.24, 38.93], [1.35, 2.04, 38.91], [-5.21, 4.44, 38.85], [-0.82, 6.05, 38.82], [1.85, 4.11, 39.04], [-8.04, 6.34, 39.06], [-3.61, 7.84, 38.91], [-2.72, 2.46, 38.91], [-4.55, 10.48, 37.39], [2.84, 6.35, 37.38], [0.0, 2.6, 37.44], [-6.26, 7.96, 37.4], [-0.07, 5.11, 36.93], [-6.15, 5.13, 36.92], [-4.22, 8.44, 37.08], [-1.96, 2.06, 37.07], [-4.11, 6.34, 36.68], [-2.1, 4.12, 36.67], [0.48, 7.97, 36.74], [-2.22, 8.94, 36.72], [-7.21, 8.41, 35.33], [3.56, 5.55, 35.45], [-3.11, 5.25, 35.26], [-0.87, 8.35, 35.23], [1.48, 4.73, 34.85], [-7.52, 6.24, 35.2], [-4.91, 4.12, 35.32], [-1.35, 6.33, 35.4], [-1.41, 1.52, 35.11], [-4.99, 8.77, 35.26], [-2.49, 4.15, 33.65], [-3.9, 6.36, 33.7], [-2.29, 9.01, 33.86], [0.45, 7.8, 33.72], [-6.77, 4.93, 33.48], [0.68, 5.42, 33.03], [-2.12, 2.16, 33.23], [-4.21, 8.43, 33.41], [2.6, 6.47, 32.68], [-4.4, 10.57, 33.21], [-6.24, 8.04, 33.22], [-0.19, 2.75, 32.74], [-0.29, 8.43, 30.75], [-3.2, 5.36, 31.84], [-5.21, 11.57, 31.47], [1.42, 2.15, 31.79], [-5.22, 4.7, 31.53], [0.09, 6.55, 29.82], [2.0, 4.12, 31.64], [-7.98, 6.42, 31.78], [-3.69, 7.73, 31.59], [-2.9, 2.74, 31.38], [3.61, 6.11, 29.64], [-6.41, 7.99, 30.21], [-6.56, 5.63, 30.04], [-4.44, 8.48, 29.91], [-4.35, 6.45, 29.35], [-3.85, 10.3, 30.63]], "relaxed_positions_A": [[-2.24, 9.42, 7.6], [-4.48, 7.84, 7.68], [-2.24, 6.24, 7.32], [-4.48, 6.32, 9.73], [-2.24, 11.08, 9.75], [-4.48, 9.52, 9.75], [-2.24, 9.51, 11.98], [-4.48, 7.92, 11.98], [-2.24, 6.34, 11.98], [-4.48, 6.34, 14.22], [-2.24, 11.09, 14.22], [-4.48, 9.51, 14.22], [-2.24, 9.51, 16.46], [-4.48, 7.92, 16.46], [-2.24, 6.34, 16.46], [-4.48, 6.34, 18.7], [-2.24, 11.09, 18.7], [-4.48, 9.51, 18.7], [-2.24, 9.51, 20.95], [-4.48, 7.92, 20.95], [-2.24, 6.34, 20.95], [-4.47, 6.32, 23.17], [-2.23, 11.09, 23.17], [-4.49, 9.51, 23.16], [-2.2, 9.45, 25.36], [-4.46, 7.89, 25.34], [-2.18, 6.33, 25.43], [-4.38, 6.13, 27.48], [-2.21, 11.05, 27.43], [-4.47, 9.6, 27.4], [-6.72, 9.42, 7.6], [0.0, 1.5, 7.68], [-6.72, 6.24, 7.32], [-4.48, 12.66, 9.73], [2.24, 4.74, 9.75], [0.0, 3.18, 9.75], [2.24, 3.17, 11.98], [0.0, 1.58, 11.98], [-6.72, 6.34, 11.98], [0.0, 0.0, 14.22], [2.24, 4.75, 14.22], [0.0, 3.17, 14.22], [2.24, 3.17, 16.46], [0.0, 1.58, 16.46], [-6.72, 6.34, 16.46], [0.0, 0.0, 18.7], [2.24, 4.75, 18.7], [0.0, 3.17, 18.7], [2.24, 3.17, 20.95], [0.0, 1.58, 20.95], [-6.72, 6.34, 20.95], [4.47, 6.34, 23.19], [2.23, 4.77, 23.18], [-0.0, 3.16, 23.17], [2.17, 3.14, 25.39], [-0.03, 1.58, 25.39], [-6.76, 6.39, 25.4], [4.23, 6.39, 27.89], [2.17, 4.63, 27.45], [0.03, 3.03, 27.91], [-2.24, 3.08, 7.6], [0.0, 7.84, 7.68], [2.24, 6.24, 7.32], [0.0, 6.32, 9.73], [-2.24, 4.74, 9.75], [-4.48, 3.18, 9.75], [-2.24, 3.17, 11.98], [0.0, 7.92, 11.98], [2.24, 6.34, 11.98], [0.0, 6.34, 14.22], [-2.24, 4.75, 14.22], [0.0, 9.51, 14.22], [-2.24, 3.17, 16.46], [0.0, 7.92, 16.46], [2.24, 6.34, 16.46], [0.0, 6.34, 18.7], [-2.24, 4.75, 18.7], [0.0, 9.51, 18.7], [-2.24, 3.17, 20.95], [0.0, 7.92, 20.95], [2.24, 6.34, 20.95], [0.01, 6.34, 23.2], [-2.23, 4.75, 23.18], [0.02, 9.49, 23.2], [-2.21, 3.14, 25.44], [0.02, 7.89, 25.45], [2.24, 6.34, 25.46], [0.03, 6.18, 27.97], [-2.17, 4.6, 27.48], [0.0, 9.45, 27.75], [-3.87, 6.81, 48.65], [-2.51, 9.51, 48.3], [-7.02, 5.32, 48.1], [-4.31, 8.67, 48.01], [-4.72, 10.73, 47.88], [-6.27, 8.16, 47.77], [-0.47, 8.36, 46.07], [-3.37, 5.8, 46.88], [3.52, 5.17, 46.19], [-7.47, 8.47, 46.19], [-5.53, 5.12, 46.53], [-1.07, 6.31, 46.08], [1.77, 4.17, 46.15], [-8.29, 6.5, 46.56], [-3.73, 7.85, 46.23], [-2.85, 2.15, 46.35], [-4.5, 10.45, 44.74], [2.84, 6.36, 44.72], [-0.07, 2.62, 44.99], [-6.28, 7.86, 44.66], [-0.17, 5.09, 44.48], [-6.15, 5.23, 44.26], [-4.2, 8.41, 44.37], [-2.01, 2.07, 44.51], [-4.16, 6.32, 44.01], [-2.14, 4.11, 44.06], [0.42, 8.0, 44.08], [-2.23, 8.92, 44.08], [-7.3, 8.38, 42.53], [3.57, 5.43, 42.84], [-3.13, 5.25, 42.59], [-0.92, 8.39, 42.57], [1.49, 4.45, 42.51], [-7.57, 6.06, 42.48], [-4.9, 4.12, 42.7], [-1.35, 6.34, 42.72], [-1.39, 1.51, 42.57], [-4.99, 8.8, 42.57], [-2.33, 4.14, 41.05], [-3.91, 6.36, 41.03], [-2.26, 8.95, 41.1], [0.44, 7.96, 41.06], [-6.82, 5.12, 40.59], [0.55, 5.13, 40.58], [-2.0, 2.1, 40.74], [-4.23, 8.41, 40.73], [2.58, 6.34, 40.34], [-4.36, 10.46, 40.33], [-6.27, 7.98, 40.4], [-0.0, 2.61, 40.38], [-0.58, 8.38, 38.83], [-3.15, 5.43, 39.15], [3.6, 5.25, 38.9], [1.33, 2.05, 38.87], [-5.23, 4.45, 38.81], [-0.85, 6.06, 38.79], [1.83, 4.12, 39.0], [-8.07, 6.34, 39.03], [-3.63, 7.85, 38.88], [-2.75, 2.47, 38.88], [-4.58, 10.48, 37.35], [2.81, 6.36, 37.34], [-0.02, 2.61, 37.41], [-6.28, 7.96, 37.37], [-0.09, 5.12, 36.9], [-6.17, 5.13, 36.89], [-4.24, 8.44, 37.05], [-1.99, 2.07, 37.03], [-4.14, 6.34, 36.65], [-2.12, 4.12, 36.63], [0.46, 7.98, 36.71], [-2.24, 8.94, 36.69], [-7.21, 8.41, 35.26], [3.5, 5.6, 35.36], [-3.14, 5.25, 35.22], [-0.89, 8.36, 35.18], [1.41, 4.8, 34.83], [-7.54, 6.26, 35.17], [-4.92, 4.12, 35.33], [-1.38, 6.34, 35.42], [-1.44, 1.52, 35.09], [-5.01, 8.74, 35.22], [-2.48, 4.15, 33.64], [-3.91, 6.36, 33.69], [-2.31, 8.99, 33.83], [0.44, 7.8, 33.72], [-6.81, 4.94, 33.4], [0.65, 5.44, 32.97], [-2.15, 2.17, 33.19], [-4.23, 8.43, 33.37], [2.59, 6.47, 32.68], [-4.44, 10.57, 33.22], [-6.27, 8.07, 33.17], [-0.21, 2.73, 32.73], [-0.32, 8.42, 30.62], [-3.28, 5.37, 31.78], [-5.23, 11.56, 31.46], [1.38, 2.15, 31.72], [-5.33, 4.76, 31.51], [0.01, 6.46, 29.88], [1.97, 4.13, 31.65], [-7.96, 6.38, 31.8], [-3.67, 7.71, 31.56], [-2.95, 2.75, 31.36], [3.66, 6.14, 29.67], [-6.4, 7.95, 30.2], [-6.6, 5.64, 29.97], [-4.43, 8.44, 29.87], [-4.4, 6.36, 29.4], [-3.9, 10.25, 30.67]], "largest_force_eV_per_A": 0.075}, "notes_on_the_results": {"warnings": ["Bi₂Sn₂O₇'s bare levels, and so the dipole, are those of its partly filled plane, and may be far from a real surface's. So may the line-up, where the crystals hardly bond.", "The joined cell has rearranged, moving an atom of O in Bi₂Sn₂O₇ by 2.5 Å, and another search could end elsewhere.", "The crystals have begun to react or mix, and the values include that. These atoms have lost at least half of their shortest bonds to their own crystal, and are bonded to the other: 1 O of Bi₂Sn₂O₇ (from Bi to Sc) and 1 O of Bi₂Sn₂O₇ (from Sn to Sc).", "In the joined cell, through much of the slab of Bi₂Sn₂O₇, some distances between neighbours have changed by about 0.5 Å beyond any strain, so it may no longer have the structure that is named.", "The comparison with measurements had no search of the whole zone, and took every spin–orbit shift from r²SCAN, so it doesn't test how the edges of Bi₂Sn₂O₇ are found here."]}, "run_times": ["structure search with the learned potential PET-MAD and D3 (200 atoms): 1,332 s on 16 vCPUs (AMD EPYC).", "r²SCAN+rVV10 potentials and edges of a bulk crystal in our DFT code, 2 runs (3 to 22 atoms): 5 to 18 s each on 16 vCPUs (AMD EPYC).", "HSE06 band edges of a bulk crystal in our DFT code (3 atoms): 10 s on 16 vCPUs (AMD EPYC).", "HSE06 band edges of a bulk crystal in our DFT code (22 atoms): 12 s on 60 vCPUs (AMD EPYC).", "r²SCAN+rVV10 relaxation of a slab in our DFT code, 3 runs (90 to 200 atoms): 101 to 904 s each on 16 vCPUs (AMD EPYC, Intel Xeon).", "r²SCAN+rVV10 single point of a slab in our DFT code, 3 runs (90 to 200 atoms): 38 to 797 s each on 16 vCPUs (AMD EPYC, Intel Xeon).", "HSE06 band edges of ScPtSb, at listed points and over the zone, in our DFT code (3 atoms): 11 s on 16 vCPUs (Intel Xeon).", "HSE06 band edges of Bi₂Sn₂O₇, at listed points and over the zone, in our DFT code (22 atoms): 24 s on 16 vCPUs (AMD EPYC).", "HSE06 band edges of Bi₂Sn₂O₇ over the zone, without and with spin–orbit coupling, each started from r²SCAN, in our DFT code (22 atoms): 488 s on 16 vCPUs (Intel Xeon)."]}